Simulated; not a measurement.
{"material": "Fm-3m Mg₂Si(111) on Cmc2₁ Ca₃Ti₂O₇(100)", "family": "junctions of semiconductors and insulators", "design": {"substrate": "Ca3Ti2O7", "film": "Mg2Si", "fit": 1}, "method": "One abrupt interface between two stoichiometric slabs in vacuum, at 0 K, with the film strained to the substrate. Indices are on the axes of each space group's standard setting. Each crystal was relaxed beforehand in r²SCAN+rVV10 in VASP. The learned potential PET-MAD ranked its faces and endings, and with D3 chose the arrangement, and but for magnetic metals and some other magnets set the film's thinning and inner displacements and each slab's far face, which DFT holds as they are. r²SCAN+rVV10 in our DFT code (PAW, 480 eV, dipole correction) relaxed up to 6 Å on each side of the interface, and the same atoms of each slab alone, for up to three pairs of endings. The values are those of the pair with the highest work of separation less the cost of its two cuts, which is the potential's less what the bare slabs gain in DFT. Band edges are those of the unstrained bulk crystals in HSE06, plus any spin–orbit shift from r²SCAN in VASP, lined up by the atoms' potentials in each slab's middle, and followed to the interface along any field there.", "check_against_measurements": {"summary": "The valence offsets were compared with published measurements on 103 pairs, whatever face was measured, and the conduction offsets on 40, many of them derived from measured gaps. They were 0.91 and 0.93 eV off (root mean square). Half of the valence offsets were within 0.38 eV, but 19 missed by over 1 eV, and the worst by 3.9 eV. Sorted afterwards, those with a face that is said to be made neutral by a partly filled plane, or with a warning of a field, did no better than predicting no change, and those with a gap of over 6 eV were about 1.2 eV off. The work and the dipole are unchecked. About a fifth of the library was added after this comparison: most of its magnets, ordered alloys and semimetals, every crystal of over 24 atoms, and those with Pr, Nd or a noble gas.", "properties": {"valence offset": {"bar": "missed, with a mean error in a change of 0.92 eV, against a bar of 0.35 and 1.76 for predicting no change", "least_change_taken_as_resolved": "0.95 eV"}, "conduction offset": {"bar": "missed, with a mean error in a change of 0.70 eV, against a bar of 0.35 and 1.42 for predicting no change", "least_change_taken_as_resolved": "0.95 eV"}}}, "known_limit": "Our DFT code often warns that a k-mesh, which is shifted off Γ, lacks the crystal's symmetry. For 107 bulk crystals with that warning, the HSE06 gaps were within 0.1 eV of VASP's. Its effect on the slabs is untested.", "warnings": ["Nothing tests how far the two crystals would react in time, or whether this interface could be grown. Other faces, endings or oxygen contents can give very different values."], "caution": "Some of these results are doubtful; see the notes after them.", "substrate": {"formula": "Ca3Ti2O7", "space_group": "Cmc2_1", "lattice_lengths_A": [19.41, 5.4, 5.436], "face": "(100)", "cells_in_the_ending": 1, "outer_planes_before_relaxing": "Ca₂O₂, Ti₂O₂ at 1.8 Å, O₂ at 2.2 Å", "on_the_relaxed_bare_face": "each element's outermost atom lies at a depth of 0.0 Å for O, 0.2 Å for Ca and 1.9 Å for Ti", "hse06_gap_eV": 4.03, "r2scan_rvv10_gap_without_spin_orbit_coupling_eV": 2.87, "spin_orbit_coupling_included": false, "bare_ionisation_energy_eV": 5.39, "bare_electron_affinity_eV": 1.36}, "film": {"formula": "Mg2Si", "space_group": "Fm-3m", "lattice_lengths_A": [6.322, 6.322, 6.322], "face": "(111)", "cells_in_the_ending": 1, "outer_planes_before_relaxing": "Mg, Si at 0.9 Å, Mg at 1.8 Å", "on_the_relaxed_bare_face": "each element's outermost atom lies at a depth of 0.0 Å for Mg and 0.7 Å for Si", "note": "The lattice lengths are the unstrained crystal's, and the bare levels the strained film's.", "hse06_gap_eV": 0.54, "r2scan_rvv10_gap_without_spin_orbit_coupling_eV": 0.4, "spin_orbit_coupling_included": false, "bare_ionisation_energy_eV": 3.5, "bare_electron_affinity_eV": 2.96}, "fit": "5 cells of Mg₂Si(111) on 3 of Ca₃Ti₂O₇(100), with [1-21] along [011], in 88.1 Å² and 249 atoms; the film is strained by +2.9% and −1.1% in the plane and −0.2% along its normal", "values": {"valence_offset_eV": 3.51, "conduction_offset_eV": 0.02, "work_of_separation_J_per_m2": 1.27, "shortest_distance_across_A": 1.99, "interface_dipole_eV": 1.62, "alignment": "between types I and II, as the two conduction edges are nearly level"}, "standard_errors": {"valence_offset_eV": 0.2, "conduction_offset_eV": 0.2, "interface_dipole_eV": 0.2}, "definitions": {"valence_offset_eV": "The film's valence edge less the substrate's.", "conduction_offset_eV": "The film's conduction edge less the substrate's.", "work_of_separation_J_per_m2": "The energy to part the interface into two relaxed slabs, with the film still strained.", "shortest_distance_across_A": "The shortest distance between an atom of the substrate and one of the film.", "interface_dipole_eV": "How far joining raises the film's levels against the substrate's, from where a common vacuum level puts them.", "standard_errors": "Rough allowances for tied endings, a field in a slab, charge in r²SCAN's bands or a semimetal's gap on the k-mesh. They aren't statistical, and leave out the method's own error."}, "search": ["the learned potential PET-MAD, with D3's dispersion, relaxed 32 placings, and has a work of separation of 1.48 J/m² for this one", "Ca₃Ti₂O₇ ends, before relaxing and in one cell of its face, in Ca₂O₂, Ti₂O₂ at 1.8 Å, O₂ at 2.2 Å", "Mg₂Si ends, before relaxing and in one cell of its face, in Mg, Si at 0.9 Å, Mg at 1.8 Å"], "other_endings": [], "bonding": "shortest distance across 1.99 Å (Mg–O, the film's atom first); contacts within 1.17 times their covalent radii and 0.7 Å of both atoms' shortest: Mg–O 5.7 per nm² at 1.99–2.04 Å, Si–Ca 5.7 per nm² at 3.13–3.27 Å", "structure": {"cell_A": [[5.4, 5.436, 0.0], [-10.799, 5.436, 0.0], [0.0, 0.0, 56.0]], "symbols": "O O Ca Ca O O Ti Ti O O Ca Ca O O O O Ti Ti O O Ca Ca O O O O Ca Ca O O Ti Ti O O Ca Ca O O O O Ti Ti O O Ca Ca O O O O Ca Ca O O Ti Ti O O Ca Ca O O O O Ti Ti O O Ca Ca O O O O Ca Ca O O Ti Ti O O Ca Ca O O O O Ti Ti O O Ca Ca O O O O Ca Ca O O Ti Ti O O Ca Ca O O O O Ti Ti O O Ca Ca O O O O Ca Ca O O Ti Ti O O Ca Ca O O O O Ti Ti O O Ca Ca O O Mg Si Mg Mg Si Mg Mg Si Mg Mg Si Mg Mg Si Mg Mg Si Mg Mg Si Mg Mg Si Mg Mg Si Mg Mg Si Mg Mg Si Mg Mg Si Mg Mg Si Mg Mg Si Mg Mg Si Mg Mg Si Mg Mg Si Mg Mg Si Mg Mg Si Mg Mg Si Mg Mg Si Mg Mg Si Mg Mg Si Mg Mg Si Mg Mg Si Mg Mg Si Mg Mg Si Mg Mg Si Mg Mg Si Mg Mg Si Mg Mg Si Mg Mg Si Mg Mg Si Mg Mg Si Mg Mg Si Mg", "substrate_atoms": 144, "positions_from_the_learned_potential_A": [[-3.7, 8.22, 6.62], [-1.69, 5.5, 6.62], [-3.94, 5.89, 6.83], [-1.45, 8.62, 6.83], [-5.15, 9.96, 8.24], [-0.25, 7.24, 8.24], [-4.05, 8.41, 8.47], [-1.35, 5.7, 8.47], [-2.94, 6.73, 8.77], [-7.85, 4.01, 8.77], [-1.36, 8.17, 10.44], [-4.04, 5.44, 10.43], [-0.97, 5.73, 10.42], [-4.43, 8.44, 10.42], [-7.89, 4.06, 12.04], [-2.91, 6.78, 12.04], [-1.35, 5.66, 12.34], [-4.05, 8.38, 12.34], [-0.21, 7.2, 12.58], [-5.19, 9.92, 12.58], [-1.39, 8.56, 14.05], [-4.01, 5.84, 14.05], [-1.69, 5.54, 14.25], [-3.71, 8.26, 14.25], [-1.01, 8.26, 16.28], [-4.39, 5.54, 16.28], [-1.31, 5.84, 16.47], [-4.09, 8.56, 16.47], [-7.89, 4.49, 17.95], [-2.91, 7.2, 17.95], [-1.35, 8.38, 18.18], [-4.05, 5.66, 18.18], [-0.21, 6.78, 18.48], [-5.19, 9.5, 18.48], [-4.05, 8.13, 20.07], [-1.34, 5.46, 20.12], [-3.69, 5.71, 20.14], [-1.68, 8.43, 20.16], [-5.1, 9.52, 21.67], [-0.22, 6.7, 21.81], [-4.07, 5.74, 22.05], [-1.31, 8.29, 22.09], [-2.98, 7.26, 22.23], [-7.87, 4.49, 22.38], [-4.08, 8.57, 23.75], [-0.98, 5.54, 23.76], [-4.6, 5.81, 23.97], [-0.94, 7.97, 24.01], [1.7, 2.78, 6.62], [-7.09, 5.5, 6.62], [-9.34, 5.89, 6.83], [-6.85, 8.62, 6.83], [0.25, 4.52, 8.24], [-5.65, 7.24, 8.24], [1.35, 2.98, 8.47], [-6.75, 5.7, 8.47], [-8.34, 6.73, 8.77], [2.95, 4.01, 8.77], [-6.76, 8.17, 10.44], [-9.44, 5.44, 10.43], [-6.37, 5.73, 10.42], [0.97, 3.01, 10.42], [2.91, 4.06, 12.04], [-8.31, 6.78, 12.04], [-6.75, 5.66, 12.34], [1.35, 2.95, 12.34], [-5.61, 7.2, 12.58], [0.21, 4.49, 12.58], [-6.79, 8.56, 14.05], [-9.41, 5.84, 14.05], [-7.09, 5.54, 14.25], [1.69, 2.82, 14.25], [-6.41, 8.26, 16.28], [-9.79, 5.54, 16.28], [-6.71, 5.84, 16.47], [1.31, 3.12, 16.47], [2.91, 4.49, 17.95], [-8.31, 7.2, 17.95], [-6.75, 8.38, 18.18], [-9.45, 5.66, 18.18], [-5.61, 6.78, 18.48], [0.21, 4.06, 18.48], [1.34, 2.73, 20.11], [-6.7, 5.42, 20.09], [-9.05, 5.77, 20.14], [-7.14, 8.45, 20.05], [0.2, 4.06, 21.85], [-5.66, 6.79, 21.67], [-9.42, 5.59, 21.98], [-6.74, 8.39, 21.99], [-8.31, 7.25, 22.26], [3.06, 4.6, 22.02], [1.08, 2.77, 23.74], [-6.9, 6.06, 23.74], [-9.77, 5.58, 23.99], [-6.36, 8.44, 23.77], [-3.7, 2.78, 6.62], [3.7, 5.5, 6.62], [1.46, 5.89, 6.83], [-1.45, 3.18, 6.83], [-5.15, 4.52, 8.24], [-0.25, 1.8, 8.24], [-4.05, 2.98, 8.47], [4.05, 5.7, 8.47], [2.46, 6.73, 8.77], [-2.45, 4.01, 8.77], [-1.36, 2.73, 10.44], [1.36, 5.44, 10.43], [4.43, 5.73, 10.42], [-4.43, 3.01, 10.42], [-2.49, 4.06, 12.04], [2.49, 6.78, 12.04], [4.05, 5.66, 12.34], [-4.05, 2.95, 12.34], [-0.21, 1.77, 12.58], [-5.19, 4.49, 12.58], [-1.39, 3.12, 14.05], [1.39, 5.84, 14.05], [3.71, 5.54, 14.25], [-3.71, 2.82, 14.25], [-1.01, 2.82, 16.28], [1.01, 5.54, 16.28], [4.09, 5.84, 16.47], [-4.09, 3.12, 16.47], [-2.49, 4.49, 17.95], [-2.91, 1.77, 17.95], [-1.35, 2.95, 18.18], [1.35, 5.66, 18.18], [-0.21, 1.34, 18.48], [-5.19, 4.06, 18.48], [-4.14, 2.72, 20.13], [4.08, 5.42, 20.05], [1.71, 5.75, 20.13], [-1.77, 3.03, 20.17], [-5.2, 4.04, 21.86], [-0.24, 1.39, 21.9], [1.45, 5.55, 22.01], [-1.48, 2.9, 22.04], [-2.99, 1.8, 22.36], [-2.55, 4.54, 22.36], [-4.13, 3.31, 23.81], [4.08, 5.7, 23.75], [1.43, 5.14, 24.0], [-1.22, 2.99, 24.05], [-5.99, 9.07, 49.38], [-7.8, 7.26, 48.73], [2.29, 4.36, 47.74], [-7.78, 7.28, 45.96], [2.29, 4.38, 45.03], [-5.99, 9.08, 44.15], [2.3, 4.38, 42.32], [-5.99, 9.09, 41.41], [-7.79, 7.27, 40.5], [-5.98, 9.09, 38.68], [-7.79, 7.27, 37.77], [2.29, 4.37, 36.86], [-7.78, 7.28, 35.04], [2.29, 4.38, 34.13], [-5.99, 9.08, 33.22], [2.3, 4.38, 31.4], [-6.0, 9.07, 30.49], [-7.79, 7.26, 29.49], [-6.02, 9.06, 27.65], [-7.79, 7.3, 26.7], [1.99, 4.83, 25.88], [1.57, 6.9, 49.38], [-0.24, 5.08, 48.73], [-0.95, 7.62, 47.74], [-0.22, 5.11, 45.96], [-0.95, 7.64, 45.03], [1.57, 6.91, 44.15], [-0.94, 7.64, 42.32], [1.57, 6.91, 41.41], [-0.23, 5.09, 40.5], [1.58, 6.92, 38.68], [-0.23, 5.1, 37.77], [-0.95, 7.63, 36.86], [-0.22, 5.11, 35.04], [-0.95, 7.64, 34.13], [1.57, 6.91, 33.22], [-0.94, 7.64, 31.4], [1.58, 6.91, 30.56], [-0.24, 5.1, 29.62], [1.6, 6.96, 27.87], [-0.32, 5.21, 26.97], [-1.01, 7.85, 25.97], [0.49, 2.55, 49.38], [-1.32, 0.73, 48.73], [-2.03, 3.28, 47.74], [-1.3, 0.76, 45.96], [-2.03, 3.29, 45.03], [0.49, 2.56, 44.15], [-2.02, 3.29, 42.32], [0.49, 2.56, 41.41], [-1.31, 0.75, 40.5], [0.5, 2.57, 38.68], [-1.31, 0.75, 37.77], [-2.03, 3.28, 36.86], [-1.3, 0.76, 35.04], [-2.03, 3.29, 34.13], [0.49, 2.56, 33.22], [-2.02, 3.29, 31.4], [0.5, 2.56, 30.51], [-1.29, 0.72, 29.57], [0.58, 2.62, 27.79], [-1.31, 0.72, 26.9], [-1.71, 3.15, 25.96], [-7.07, 4.72, 49.38], [-3.48, 8.34, 48.73], [-9.59, 5.45, 47.74], [-3.46, 8.37, 45.96], [-9.59, 5.46, 45.03], [-7.07, 4.73, 44.15], [-9.58, 5.47, 42.32], [-7.07, 4.74, 41.41], [-3.47, 8.36, 40.5], [-7.06, 4.74, 38.68], [-3.47, 8.36, 37.77], [-9.59, 5.46, 36.86], [-3.46, 8.37, 35.04], [-9.59, 5.46, 34.13], [-7.07, 4.73, 33.22], [-9.58, 5.47, 31.4], [-7.06, 4.74, 30.49], [-3.49, 8.4, 29.54], [-7.01, 4.83, 27.72], [-3.47, 8.4, 26.85], [-9.61, 5.54, 25.96], [-2.75, 5.81, 49.38], [-4.56, 3.99, 48.73], [-5.27, 6.54, 47.74], [-4.54, 4.02, 45.96], [-5.27, 6.55, 45.03], [-2.75, 5.82, 44.15], [-5.26, 6.56, 42.32], [-2.75, 5.82, 41.41], [-4.55, 4.01, 40.5], [-2.74, 5.83, 38.68], [-4.55, 4.01, 37.77], [-5.27, 6.54, 36.86], [-4.54, 4.02, 35.04], [-5.27, 6.55, 34.13], [-2.75, 5.82, 33.22], [-5.26, 6.56, 31.4], [-2.76, 5.84, 30.55], [-4.54, 4.0, 29.6], [-2.69, 5.84, 27.88], [-4.4, 3.93, 26.92], [-4.77, 6.28, 25.88]], "relaxed_positions_A": [[-3.7, 8.22, 6.62], [-1.69, 5.5, 6.62], [-3.94, 5.89, 6.83], [-1.45, 8.62, 6.83], [-5.15, 9.96, 8.24], [-0.25, 7.24, 8.24], [-4.05, 8.41, 8.47], [-1.35, 5.7, 8.47], [-2.94, 6.73, 8.77], [-7.85, 4.01, 8.77], [-1.36, 8.17, 10.44], [-4.04, 5.44, 10.43], [-0.97, 5.73, 10.42], [-4.43, 8.44, 10.42], [-7.89, 4.06, 12.04], [-2.91, 6.78, 12.04], [-1.35, 5.66, 12.34], [-4.05, 8.38, 12.34], [-0.21, 7.2, 12.58], [-5.19, 9.92, 12.58], [-1.39, 8.56, 14.05], [-4.01, 5.84, 14.05], [-1.69, 5.54, 14.25], [-3.71, 8.26, 14.25], [-1.01, 8.26, 16.28], [-4.39, 5.54, 16.28], [-1.31, 5.84, 16.47], [-4.09, 8.56, 16.47], [-7.89, 4.49, 17.95], [-2.91, 7.2, 17.95], [-1.35, 8.38, 18.18], [-4.05, 5.66, 18.18], [-0.21, 6.78, 18.48], [-5.19, 9.5, 18.48], [-4.04, 8.13, 20.08], [-1.35, 5.45, 20.14], [-3.7, 5.71, 20.13], [-1.67, 8.42, 20.14], [-5.1, 9.52, 21.66], [-0.21, 6.7, 21.81], [-4.08, 5.74, 22.07], [-1.31, 8.29, 22.11], [-2.98, 7.28, 22.22], [-7.86, 4.5, 22.37], [-4.09, 8.56, 23.75], [-1.0, 5.54, 23.78], [-4.6, 5.84, 23.96], [-0.94, 7.98, 23.99], [1.7, 2.78, 6.62], [-7.09, 5.5, 6.62], [-9.34, 5.89, 6.83], [-6.85, 8.62, 6.83], [0.25, 4.52, 8.24], [-5.65, 7.24, 8.24], [1.35, 2.98, 8.47], [-6.75, 5.7, 8.47], [-8.34, 6.73, 8.77], [2.95, 4.01, 8.77], [-6.76, 8.17, 10.44], [-9.44, 5.44, 10.43], [-6.37, 5.73, 10.42], [0.97, 3.01, 10.42], [2.91, 4.06, 12.04], [-8.31, 6.78, 12.04], [-6.75, 5.66, 12.34], [1.35, 2.95, 12.34], [-5.61, 7.2, 12.58], [0.21, 4.49, 12.58], [-6.79, 8.56, 14.05], [-9.41, 5.84, 14.05], [-7.09, 5.54, 14.25], [1.69, 2.82, 14.25], [-6.41, 8.26, 16.28], [-9.79, 5.54, 16.28], [-6.71, 5.84, 16.47], [1.31, 3.12, 16.47], [2.91, 4.49, 17.95], [-8.31, 7.2, 17.95], [-6.75, 8.38, 18.18], [-9.45, 5.66, 18.18], [-5.61, 6.78, 18.48], [0.21, 4.06, 18.48], [1.34, 2.74, 20.12], [-6.69, 5.4, 20.11], [-9.04, 5.77, 20.13], [-7.14, 8.44, 20.04], [0.19, 4.06, 21.84], [-5.66, 6.79, 21.66], [-9.42, 5.58, 21.98], [-6.75, 8.39, 21.99], [-8.33, 7.26, 22.26], [3.07, 4.61, 22.0], [1.06, 2.75, 23.77], [-6.91, 6.06, 23.76], [-9.76, 5.58, 23.97], [-6.36, 8.47, 23.77], [-3.7, 2.78, 6.62], [3.7, 5.5, 6.62], [1.46, 5.89, 6.83], [-1.45, 3.18, 6.83], [-5.15, 4.52, 8.24], [-0.25, 1.8, 8.24], [-4.05, 2.98, 8.47], [4.05, 5.7, 8.47], [2.46, 6.73, 8.77], [-2.45, 4.01, 8.77], [-1.36, 2.73, 10.44], [1.36, 5.44, 10.43], [4.43, 5.73, 10.42], [-4.43, 3.01, 10.42], [-2.49, 4.06, 12.04], [2.49, 6.78, 12.04], [4.05, 5.66, 12.34], [-4.05, 2.95, 12.34], [-0.21, 1.77, 12.58], [-5.19, 4.49, 12.58], [-1.39, 3.12, 14.05], [1.39, 5.84, 14.05], [3.71, 5.54, 14.25], [-3.71, 2.82, 14.25], [-1.01, 2.82, 16.28], [1.01, 5.54, 16.28], [4.09, 5.84, 16.47], [-4.09, 3.12, 16.47], [-2.49, 4.49, 17.95], [-2.91, 1.77, 17.95], [-1.35, 2.95, 18.18], [1.35, 5.66, 18.18], [-0.21, 1.34, 18.48], [-5.19, 4.06, 18.48], [-4.14, 2.7, 20.15], [4.07, 5.42, 20.06], [1.71, 5.73, 20.11], [-1.77, 3.02, 20.16], [-5.2, 4.04, 21.86], [-0.24, 1.38, 21.9], [1.44, 5.54, 22.03], [-1.48, 2.89, 22.05], [-3.01, 1.81, 22.34], [-2.55, 4.56, 22.34], [-4.11, 3.3, 23.81], [4.08, 5.65, 23.75], [1.45, 5.13, 23.98], [-1.24, 3.01, 24.03], [-5.98, 9.09, 49.39], [-7.79, 7.27, 48.74], [2.3, 4.37, 47.75], [-7.77, 7.29, 45.97], [2.3, 4.39, 45.04], [-5.98, 9.09, 44.15], [2.31, 4.39, 42.33], [-5.98, 9.1, 41.42], [-7.78, 7.28, 40.51], [-5.97, 9.1, 38.69], [-7.78, 7.29, 37.78], [2.3, 4.38, 36.87], [-7.77, 7.29, 35.05], [2.3, 4.39, 34.14], [-5.98, 9.09, 33.23], [2.31, 4.39, 31.4], [-5.99, 9.08, 30.48], [-7.78, 7.28, 29.51], [-6.01, 9.06, 27.65], [-7.79, 7.33, 26.65], [2.02, 4.78, 25.9], [1.58, 6.91, 49.39], [-0.23, 5.09, 48.74], [-0.94, 7.64, 47.75], [-0.21, 5.12, 45.97], [-0.94, 7.65, 45.04], [1.58, 6.92, 44.15], [-0.93, 7.65, 42.33], [1.58, 6.92, 41.42], [-0.22, 5.11, 40.51], [1.59, 6.93, 38.69], [-0.22, 5.11, 37.78], [-0.94, 7.64, 36.87], [-0.21, 5.12, 35.05], [-0.94, 7.65, 34.14], [1.58, 6.92, 33.23], [-0.93, 7.65, 31.4], [1.59, 6.91, 30.54], [-0.23, 5.11, 29.63], [1.6, 6.96, 27.85], [-0.31, 5.23, 26.92], [-1.01, 7.85, 25.98], [0.5, 2.56, 49.39], [-1.31, 0.75, 48.74], [-2.02, 3.29, 47.75], [-1.29, 0.77, 45.97], [-2.02, 3.3, 45.04], [0.5, 2.57, 44.15], [-2.01, 3.31, 42.33], [0.5, 2.58, 41.42], [-1.3, 0.76, 40.51], [0.51, 2.58, 38.69], [-1.3, 0.76, 37.78], [-2.02, 3.3, 36.87], [-1.29, 0.77, 35.05], [-2.02, 3.3, 34.14], [0.5, 2.57, 33.23], [-2.01, 3.31, 31.4], [0.5, 2.57, 30.49], [-1.29, 0.73, 29.58], [0.57, 2.61, 27.77], [-1.3, 0.72, 26.87], [-1.74, 3.17, 25.98], [-7.06, 4.74, 49.39], [-3.47, 8.36, 48.74], [-9.58, 5.46, 47.75], [-3.45, 8.38, 45.97], [-9.58, 5.48, 45.04], [-7.06, 4.74, 44.15], [-9.57, 5.48, 42.33], [-7.06, 4.75, 41.42], [-3.46, 8.37, 40.51], [-7.05, 4.76, 38.69], [-3.46, 8.37, 37.78], [-9.58, 5.47, 36.87], [-3.45, 8.38, 35.05], [-9.58, 5.48, 34.14], [-7.06, 4.74, 33.23], [-9.57, 5.48, 31.4], [-7.05, 4.76, 30.46], [-3.48, 8.4, 29.55], [-7.02, 4.84, 27.7], [-3.47, 8.42, 26.82], [-9.61, 5.53, 25.97], [-2.74, 5.82, 49.39], [-4.55, 4.01, 48.74], [-5.26, 6.55, 47.75], [-4.53, 4.03, 45.97], [-5.26, 6.56, 45.04], [-2.74, 5.83, 44.15], [-5.25, 6.57, 42.33], [-2.74, 5.84, 41.42], [-4.54, 4.02, 40.51], [-2.73, 5.84, 38.69], [-4.54, 4.03, 37.78], [-5.26, 6.56, 36.87], [-4.53, 4.03, 35.05], [-5.26, 6.56, 34.14], [-2.74, 5.83, 33.23], [-5.25, 6.57, 31.4], [-2.75, 5.85, 30.54], [-4.53, 4.01, 29.6], [-2.68, 5.85, 27.86], [-4.38, 3.93, 26.88], [-4.79, 6.3, 25.9]], "largest_force_eV_per_A": 0.032}, "notes_on_the_results": {"warnings": ["In r²SCAN's narrower gaps the two crystals' bands overlap, so charge that passes between them may make the offsets too small."]}, "run_times": ["structure search with the learned potential PET-MAD and D3 (249 atoms): 431 s on 16 vCPUs (AMD EPYC).", "r²SCAN+rVV10 potentials and edges of a bulk crystal in our DFT code, 2 runs (3 to 24 atoms): 5 to 9 s each on 16 vCPUs (AMD EPYC).", "HSE06 band edges of a bulk crystal in our DFT code (24 atoms): 19 s on 60 vCPUs (AMD EPYC).", "HSE06 band edges of a bulk crystal in our DFT code (3 atoms): 7 s on 16 vCPUs (AMD EPYC).", "r²SCAN+rVV10 relaxation of a slab in our DFT code, 3 runs (105 to 249 atoms): 51 to 1,752 s each on 16 vCPUs (Intel Xeon).", "r²SCAN+rVV10 single point of a slab in our DFT code, 3 runs (105 to 249 atoms): 150 to 572 s each on 16 vCPUs (AMD EPYC, Intel Xeon)."]}